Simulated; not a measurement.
{"formula": "Ca2RhC2", "space_group": "P-3m1", "property": "Bader charges", "method": {"name": "r²SCAN, with Bader's analysis of the density", "program": "our DFT code", "known_error": "In our tests on over 100 crystals, our DFT code's and VASP's mean charges of an element differed by 0.01 e in the median, and by about 0.3 e at most, in perchlorates, where our DFT code's match a calculation with all the electrons."}, "notes": ["A Bader charge is not an oxidation state: in a salt it's usually smaller, and in an alloy it also counts how the atoms share the space.", "Our own script averages the atoms' charges, and gives any maximum of the density on a bond between two like atoms of a non-metal or metalloid to those atoms.", "Electrons between the atoms, as in an electride, count as an atom's unless the density has a maximum there."], "values": {"mean_charges_e": {"Ca": 1.39, "Rh": -0.97, "C": -0.9}, "mean_basin_volumes_Å3": {"Ca": 14.7, "Rh": 29.3, "C": 16.3}}, "structure": {"cell": {"a": 4.453, "c": 5.314}, "sites": [["Ca", "2d", "1/3", "2/3", 0.2497], ["Rh", "1a", 0, 0, 0], ["C", "2c", 0, 0, 0.3773]], "relaxed_in": "r²SCAN", "starting_structure": "a guess, made by putting other elements into another crystal's structure, and relaxing or resizing it with learned potentials"}, "ground_state": {"method": "r²SCAN", "program": "our DFT code", "energy_above_hull_meV_per_atom": 0, "magnetic_order": "none"}, "notes_on_the_results": {"notes": ["The remaining notes are on the crystal's structure and ground state.", "The crystal's relaxation began in space group C2/m with 5 atoms in the primitive cell, and ended within 0.03 Å of the higher symmetry of space group P-3m1."]}, "run_times": {"this_property": ["Our DFT code, r²SCAN single point with Bader charges (5 atoms, 968 k-points): 18 s on 4 vCPUs (AMD EPYC)."]}}